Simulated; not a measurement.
{"material": "amorphous Si₉₀Sc₁₀ oxide", "family": "silicate, aluminate and oxynitride glasses", "design": {"Al": 0, "Mg": 0, "Sr": 0, "La": 0, "Y": 0, "Sc": 10, "Ta": 0, "Ti": 0, "nitrogen": 0}, "nominal_atomic_percent": {"Si": 30.51, "Sc": 3.39, "O": 66.1}, "method": "One small cell of this glass, which a learned potential quenched from the melt. r²SCAN in the DFT code relaxed the atoms without spin, in a cell whose volume the potential had set, and HSE06 was run on the result. A gap lies between a cell's highest filled and lowest empty levels at Γ, so tail and defect states count. The formation energy is from the elements' crystals and O₂ and N₂ molecules, with no correction. The quench is many orders of magnitude faster than any real melt's, and the glass has no hydrogen or pores, so a deposited film may be denser or lighter. This composition may crystallise or unmix when it is really melted.", "check_against_measurements": "None of these values has been checked against measurements.", "atoms_in_the_cell": {"O": 54, "Sc": 4, "Si": 24}, "shows_crystalline_order": false, "formation_energy_ev_per_atom": -2.997, "r2scan_gap_ev": 4.461, "hse06_gap_ev": 5.848, "relaxation": {"converged": true, "steps": 17, "energy_change_ev": -0.148, "largest_force_left_ev_per_angstrom": 0.035}, "structure_from_the_learned_potential": {"cubic_cell_side_angstrom": 10.696, "positions_angstrom": {"O": [[4.608, 0.49, 6.425], [6.166, 7.711, 10.07], [3.656, 7.014, 10.623], [4.231, 6.782, 7.28], [7.44, 4.521, 4.257], [5.962, 4.514, 10.112], [9.018, 8.488, 5.743], [9.137, 8.432, 3.004], [2.804, 2.781, 4.414], [4.271, 7.815, 2.888], [8.577, 3.79, 10.408], [9.155, 10.509, 7.44], [2.343, 0.682, 7.788], [8.103, 6.093, 9.481], [7.267, 3.328, 1.901], [10.366, 6.686, 4.453], [5.27, 3.134, 3.544], [5.721, 5.521, 2.483], [9.462, 2.289, 7.964], [8.459, 8.206, 0.393], [3.163, 5.364, 3.145], [0.464, 9.306, 4.416], [2.54, 0.192, 4.981], [2.964, 9.029, 6.646], [1.962, 10.087, 2.324], [4.953, 6.269, 4.871], [0.659, 2.367, 6.128], [8.263, 10.506, 1.645], [0.88, 4.039, 4.099], [4.171, 1.875, 9.246], [4.915, 10.489, 3.243], [6.843, 9.766, 6.436], [4.654, 9.334, 0.812], [8.696, 0.707, 9.928], [6.962, 1.142, 8.018], [9.532, 4.564, 2.188], [2.018, 7.501, 8.592], [0.495, 4.295, 7.978], [1.457, 8.304, 0.333], [4.224, 8.898, 8.895], [0.657, 1.235, 3.71], [5.198, 4.304, 6.593], [3.179, 4.471, 8.492], [1.468, 5.505, 10.176], [9.305, 3.984, 5.992], [6.549, 1.698, 5.52], [9.557, 2.063, 1.343], [2.788, 5.107, 5.719], [6.642, 8.611, 2.365], [10.659, 10.426, 0.681], [8.093, 8.354, 8.339], [2.315, 0.183, 10.418], [1.676, 2.657, 9.618], [7.269, 3.958, 8.054]], "Sc": [[4.712, 1.437, 4.29], [9.558, 4.976, 4.097], [7.162, 3.637, 6.097], [4.944, 3.628, 8.685]], "Si": [[9.927, 8.219, 4.409], [1.484, 9.908, 0.742], [4.688, 8.247, 10.317], [6.418, 4.125, 3.012], [9.323, 0.609, 0.72], [1.713, 4.239, 9.092], [2.507, 4.454, 4.283], [7.469, 4.6, 9.542], [8.593, 1.019, 8.374], [1.401, 10.452, 3.812], [6.261, 0.562, 6.653], [4.544, 6.288, 3.3], [1.154, 2.448, 4.618], [8.771, 3.491, 1.287], [3.043, 10.622, 6.549], [8.297, 9.202, 6.978], [2.656, 1.352, 9.303], [5.104, 9.142, 2.383], [3.353, 8.011, 7.833], [7.727, 7.618, 9.747], [8.127, 8.904, 1.848], [10.337, 3.287, 7.05], [4.293, 5.59, 6.196], [2.077, 7.033, 10.163]]}}, "structure_relaxed_by_dft": {"cubic_cell_side_angstrom": 10.696, "positions_angstrom": {"O": [[4.553, 0.609, 6.418], [6.097, 7.565, 10.245], [3.558, 6.934, 10.653], [4.278, 6.72, 7.318], [7.55, 4.542, 4.183], [6.181, 4.407, 9.816], [8.848, 8.473, 5.776], [9.05, 8.53, 3.039], [2.909, 2.734, 4.392], [4.277, 7.824, 3.053], [8.759, 3.811, 10.275], [9.039, 10.455, 7.488], [2.31, 0.579, 7.831], [8.227, 6.186, 9.659], [7.331, 3.506, 1.738], [10.264, 6.723, 4.464], [5.384, 3.178, 3.444], [5.788, 5.606, 2.483], [9.537, 2.204, 7.891], [8.372, 8.377, 0.412], [3.246, 5.351, 3.177], [0.326, 9.34, 4.509], [2.45, 0.127, 5.032], [3.107, 8.993, 6.658], [1.823, 9.976, 2.362], [5.066, 6.14, 4.923], [0.831, 2.338, 6.155], [8.182, 10.634, 1.691], [0.989, 4.0, 4.101], [4.083, 1.805, 9.327], [4.812, 10.53, 3.237], [6.72, 9.825, 6.48], [4.522, 9.25, 0.885], [8.615, 0.76, 9.927], [6.957, 1.32, 7.94], [9.648, 4.609, 2.105], [2.035, 7.453, 8.563], [0.47, 4.285, 7.917], [1.373, 8.273, 0.29], [4.237, 8.815, 8.967], [0.677, 1.237, 3.695], [5.288, 4.247, 6.739], [3.122, 4.454, 8.564], [1.343, 5.484, 10.151], [9.442, 3.786, 5.784], [6.529, 1.725, 5.457], [9.576, 2.107, 1.311], [2.9, 5.01, 5.752], [6.579, 8.703, 2.409], [10.554, 10.402, 0.694], [7.837, 8.362, 8.378], [2.221, 0.145, 10.463], [1.574, 2.615, 9.584], [7.824, 4.328, 7.803]], "Sc": [[4.794, 1.53, 4.213], [9.657, 4.941, 4.017], [7.289, 3.705, 6.063], [4.828, 3.545, 8.749]], "Si": [[9.793, 8.244, 4.451], [1.371, 9.855, 0.753], [4.624, 8.146, 10.402], [6.519, 4.201, 2.932], [9.256, 0.657, 0.717], [1.628, 4.211, 9.084], [2.598, 4.417, 4.294], [7.703, 4.676, 9.376], [8.562, 1.036, 8.361], [1.319, 10.412, 3.85], [6.209, 0.649, 6.632], [4.617, 6.284, 3.367], [1.262, 2.407, 4.622], [8.866, 3.57, 1.174], [3.045, 10.595, 6.569], [8.139, 9.19, 7.027], [2.566, 1.3, 9.339], [5.028, 9.153, 2.437], [3.402, 7.961, 7.862], [7.651, 7.651, 9.84], [8.054, 9.029, 1.877], [10.389, 3.221, 6.982], [4.384, 5.511, 6.261], [2.0, 6.99, 10.14]]}}, "run_times": ["a learned potential's quench at 7 K/ps in LAMMPS, 4 melts to a run, 4 runs (399 to 401 atoms): 4,799 to 5,319 s each on 4 vCPUs (AMD EPYC).", "a learned potential's quench of 6 small cells in LAMMPS (80 atoms): 311 s on 4 vCPUs (AMD EPYC).", "r²SCAN relaxation, 6 runs (80 to 82 atoms): 26 to 170 s each on 16 vCPUs (Intel Xeon).", "r²SCAN single point, 6 runs (80 to 82 atoms): 6 to 13 s each on 16 vCPUs (Intel Xeon).", "HSE06 single point, 6 runs (80 to 82 atoms): 20 to 34 s each on 16 vCPUs (Intel Xeon)."]}